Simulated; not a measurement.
{"formula": "Ac2AgP2O", "space_group": "C2/m", "property": "orbital make-up of the electronic states", "method": {"name": "r²SCAN, with Löwdin's projections of the states", "program": "our DFT code", "known_error": "In our tests on 61 crystals, our DFT code and VASP agreed within 0.05 eV on a centre and 1 point on a share nine times in ten, but another choice of orbitals often changes a share by 10 to 60% of itself, and typically moves a centre by 0.1 eV, or by 0.3 for an early metal's d and 0.7 for a metal's p."}, "notes": ["Our DFT code projects the states on free atoms' orbitals, made orthogonal by Löwdin's method, and our own script averages over energy, so counts and shares are approximate.", "A shell's centre is the mean energy of the middle 80% of its filled states, over all its element's atoms, and its marks are the means around their 10% and 90% points. Its count includes its share of the bonds, so a formally empty shell has one too.", "What a shell has below the lowest energy that is counted, as in the 2s bands of N, O and F, is left out, so its count can be short.", "Energies are from the valence-band top, and states are counted down to −12 eV. A shell may have gaps between its marks, so its centre is a mean and needn't be a level. Weight in a distant band can pull a mark far out, and the centre too.", "The shares of the highest filled and the lowest empty state are means over any states that are degenerate with them. Those within 0.3 eV can differ, since a flatter band nearby can outweigh that state.", "The rest of the states lies in shells that aren't named, such as most elements' outer s, or in no orbital, as between the atoms. Most metals' empty p shells aren't projected on, so their neighbours' counts and shares take in part of that weight.", "The d shell of Ac is wide enough to take in part of the neighbours' states, so its weight in the filled states can be too high.", "The f shell of Ac is empty in the free atom, so its count is mixed in from other states, and its weight in the filled states depends much on the projection.", "r²SCAN puts the empty f levels of Ac too low, so their share of the lowest empty states can be too high.", "The values leave out spin–orbit coupling.", "The remaining notes are on the crystal's structure and ground state.", "r²SCAN puts Cu's and Ag's filled d levels too high, so such a compound's gap is typically 0.6 to 1.1 eV too narrow, and can close."], "structure": {"cell": {"a": 15.949, "b": 4.43, "c": 10.429, "beta": 131.02}, "sites": [["Ac", "4i", 0.1311, 0, 0.3087], ["Ac", "4i", 0.1726, 0, 0.7331], ["Ag", "4i", 0.4119, 0, 0.121], ["P", "4i", 0.1489, 0, 0.0255], ["P", "4i", 0.4575, 0, 0.5529], ["O", "4i", 0.2765, 0, 0.6283]], "relaxed_in": "r²SCAN", "starting_structure": "a guess, made by putting other elements into a structure that a learned potential had relaxed, and scaling its cell"}, "values": {"filled_shells": {"Ac 6d": {"electrons_per_atom": 1.6, "centre_eV": -3.34, "lower_mark_eV": -7.5, "upper_mark_eV": -1.1}, "Ac 5f": {"electrons_per_atom": 0.5, "centre_eV": -3.09, "lower_mark_eV": -7.6, "upper_mark_eV": -0.9}, "Ag 4d": {"electrons_per_atom": 9.7, "centre_eV": -5.19, "lower_mark_eV": -5.7, "upper_mark_eV": -3.8}, "P 3p": {"electrons_per_atom": 3.7, "centre_eV": -2.54, "lower_mark_eV": -5.3, "upper_mark_eV": -0.9}, "O 2p": {"electrons_per_atom": 4.6, "centre_eV": -3.91, "lower_mark_eV": -4.6, "upper_mark_eV": -3.1}}, "shares_within_0.3_eV_of_the_valence_band_top_percent": {"P 3p": 66, "Ac 6d": 11, "Ag 4d": 10, "Ac 5f": 9, "O 2p": 2, "the rest": 3}, "shares_within_0.3_eV_of_the_conduction_band_bottom_percent": {"Ac 6d": 64, "P 3p": 11, "Ac 5f": 7, "Ag 4d": 4, "O 2p": 1, "the rest": 14}, "shares_of_the_highest_filled_state_percent": {"P 3p": 70, "Ag 4d": 11, "Ac 5f": 10, "Ac 6d": 6, "the rest": 2}, "shares_of_the_lowest_empty_state_percent": {"Ac 6d": 71, "P 3p": 6, "Ac 5f": 5, "Ag 4d": 3, "O 2p": 1, "the rest": 15}}, "ground_state": {"method": "r²SCAN", "program": "our DFT code", "energy_above_hull_meV_per_atom": 2, "magnetic_order": "none"}, "run_times": {"this_property": ["Our DFT code, r²SCAN single point with density of states (12 atoms, 7×7×7 k-mesh, 14×14×14 k-mesh for the density of states): 4.0 min on 16 vCPUs (Intel Xeon)."]}}